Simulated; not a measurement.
{"material": "amorphous Si₇₉Y₁₆La₅ oxynitride with 10% N", "family": "silicate, aluminate and oxynitride glasses", "design": {"Al": 0, "Mg": 0, "Sr": 0, "La": 5, "Y": 16, "Sc": 0, "Ta": 0, "Ti": 0, "nitrogen": 10}, "nominal_atomic_percent": {"Si": 28.17, "Y": 5.71, "La": 1.78, "O": 57.91, "N": 6.43}, "method": "One small cell of this glass, which a learned potential quenched from the melt. r²SCAN in the DFT code relaxed the atoms without spin, in a cell whose volume the potential had set, and HSE06 was run on the result. A gap lies between a cell's highest filled and lowest empty levels at Γ, so tail and defect states count. The formation energy is from the elements' crystals and O₂ and N₂ molecules, with no correction. The quench is many orders of magnitude faster than any real melt's, and the glass has no hydrogen or pores, so a deposited film may be denser or lighter. This composition may crystallise, unmix or lose nitrogen when it is really melted.", "check_against_measurements": "None of these values has been checked against measurements.", "atoms_in_the_cell": {"La": 2, "N": 5, "O": 47, "Si": 22, "Y": 5}, "shows_crystalline_order": false, "formation_energy_ev_per_atom": -2.908, "r2scan_gap_ev": 3.842, "hse06_gap_ev": 5.032, "relaxation": {"converged": true, "steps": 13, "energy_change_ev": -0.145, "largest_force_left_ev_per_angstrom": 0.032}, "structure_from_the_learned_potential": {"cubic_cell_side_angstrom": 10.479, "positions_angstrom": {"La": [[3.092, 4.779, 4.971], [4.292, 0.368, 2.96]], "N": [[0.894, 7.608, 7.164], [2.122, 0.751, 9.731], [1.404, 8.608, 9.846], [0.66, 2.601, 9.095], [10.175, 4.882, 7.567]], "O": [[0.07, 7.041, 1.082], [3.753, 2.809, 2.799], [4.483, 4.913, 1.596], [8.007, 5.415, 5.76], [0.287, 1.77, 6.748], [4.403, 0.607, 5.617], [0.472, 2.066, 4.055], [7.318, 5.939, 8.982], [5.441, 8.797, 2.644], [5.617, 1.498, 1.257], [2.699, 10.016, 1.612], [9.405, 7.994, 9.085], [0.005, 8.516, 4.514], [8.149, 9.083, 3.275], [2.038, 4.675, 2.705], [2.538, 1.09, 7.279], [9.331, 5.071, 2.305], [5.745, 2.81, 9.206], [1.137, 2.045, 1.501], [4.714, 5.935, 9.189], [9.2, 0.388, 5.027], [0.247, 10.183, 8.031], [5.786, 6.37, 6.749], [3.9, 8.868, 10.159], [7.051, 7.197, 1.611], [9.509, 4.276, 10.339], [6.772, 7.284, 4.395], [8.438, 3.158, 8.194], [5.19, 0.298, 9.308], [2.631, 6.876, 1.123], [6.556, 1.716, 6.953], [5.908, 2.081, 4.363], [0.138, 5.208, 4.992], [2.799, 3.396, 0.239], [2.234, 9.52, 5.555], [10.214, 0.023, 2.655], [2.428, 5.174, 7.2], [9.172, 2.403, 1.994], [7.267, 3.977, 1.166], [9.04, 3.126, 5.509], [7.48, 1.225, 9.588], [1.318, 5.986, 9.386], [5.959, 8.182, 8.772], [4.415, 3.197, 6.477], [5.555, 5.009, 4.491], [2.112, 6.987, 4.72], [3.969, 9.298, 7.503]], "Si": [[1.391, 7.101, 0.139], [9.501, 9.713, 3.899], [2.449, 9.766, 0.045], [1.064, 5.944, 7.74], [8.841, 3.886, 1.367], [9.455, 4.665, 5.953], [3.167, 3.963, 1.798], [3.239, 10.359, 6.518], [1.634, 2.175, 10.447], [9.85, 3.715, 8.8], [5.351, 1.993, 5.869], [4.798, 9.296, 8.873], [1.32, 8.138, 5.552], [5.958, 1.404, 10.192], [1.078, 1.134, 8.108], [0.277, 8.638, 8.531], [0.006, 1.625, 2.553], [6.875, 8.091, 2.982], [9.977, 1.815, 5.378], [6.004, 6.563, 8.367], [7.144, 2.27, 8.349], [6.556, 5.982, 5.336]], "Y": [[5.928, 3.535, 2.741], [8.606, 6.61, 0.063], [4.744, 7.012, 0.877], [0.536, 6.204, 3.09], [3.829, 4.053, 8.567]]}}, "structure_relaxed_by_dft": {"cubic_cell_side_angstrom": 10.479, "positions_angstrom": {"La": [[3.095, 4.775, 4.914], [4.206, 0.351, 2.987]], "N": [[0.908, 7.594, 7.142], [2.108, 0.727, 9.775], [1.432, 8.577, 9.825], [0.646, 2.589, 9.125], [10.15, 4.878, 7.558]], "O": [[0.143, 6.941, 1.021], [3.71, 2.891, 2.867], [4.513, 4.886, 1.567], [8.001, 5.407, 5.753], [0.317, 1.786, 6.758], [4.436, 0.575, 5.694], [0.467, 2.101, 4.08], [7.265, 5.953, 9.03], [5.529, 8.991, 2.795], [5.522, 1.51, 1.246], [2.588, 9.963, 1.685], [9.426, 7.991, 9.051], [0.063, 8.534, 4.505], [8.251, 9.029, 3.263], [2.009, 4.749, 2.656], [2.56, 1.113, 7.325], [9.214, 5.148, 2.288], [5.716, 2.806, 9.193], [1.186, 2.042, 1.547], [4.668, 5.849, 9.055], [9.242, 0.385, 5.047], [0.278, 10.173, 8.02], [5.812, 6.43, 6.709], [3.929, 8.934, 10.272], [6.999, 7.293, 1.582], [9.516, 4.322, 10.338], [6.805, 7.262, 4.344], [8.444, 3.141, 8.227], [5.206, 0.314, 9.253], [2.736, 6.801, 0.981], [6.597, 1.727, 6.962], [5.902, 2.069, 4.381], [0.118, 5.203, 4.994], [2.788, 3.399, 0.243], [2.256, 9.534, 5.587], [10.227, 0.062, 2.663], [2.387, 5.11, 7.122], [9.215, 2.466, 1.998], [7.246, 3.914, 1.115], [9.02, 3.109, 5.515], [7.463, 1.249, 9.642], [1.351, 5.942, 9.315], [5.876, 8.124, 8.865], [4.428, 3.176, 6.486], [5.556, 5.008, 4.487], [2.13, 6.994, 4.696], [3.897, 9.268, 7.581]], "Si": [[1.449, 7.046, 0.075], [9.549, 9.731, 3.909], [2.419, 9.739, 0.102], [1.056, 5.926, 7.684], [8.814, 3.919, 1.35], [9.433, 4.649, 5.95], [3.156, 4.003, 1.795], [3.249, 10.361, 6.578], [1.63, 2.162, 0.0], [9.85, 3.733, 8.815], [5.375, 1.972, 5.887], [4.763, 9.298, 8.934], [1.357, 8.134, 5.549], [5.926, 1.42, 10.203], [1.085, 1.13, 8.135], [0.306, 8.632, 8.517], [0.017, 1.661, 2.576], [6.89, 8.151, 2.985], [9.989, 1.816, 5.404], [5.986, 6.54, 8.325], [7.141, 2.267, 8.384], [6.564, 5.991, 5.305]], "Y": [[5.933, 3.519, 2.745], [8.621, 6.679, 0.063], [4.816, 6.901, 0.694], [0.451, 6.231, 3.097], [3.744, 3.965, 8.507]]}}, "run_times": ["a learned potential's quench at 7 K/ps in LAMMPS, 4 melts to a run, 4 runs (401 atoms): 2,496 to 4,057 s each on 4 vCPUs (AMD EPYC).", "a learned potential's quench of 6 small cells in LAMMPS (79 atoms): 241 s on 4 vCPUs (AMD EPYC).", "r²SCAN relaxation, 6 runs (79 to 81 atoms): 33 to 131 s each on 16 vCPUs (Intel Xeon).", "r²SCAN single point, 6 runs (79 to 81 atoms): 10 to 20 s each on 16 vCPUs (Intel Xeon).", "HSE06 single point, 6 runs (79 to 81 atoms): 23 to 44 s each on 16 vCPUs (Intel Xeon)."]}